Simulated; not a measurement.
{"reaction": "Ir(Me-amd)(CO)2 + N2H4 → Ir(NH2NH)(CO)2 + HMe-amd", "what": "Protolysis in the gas: the NH2NH of N2H4 takes the place of Me-amd on Ir, and that leaves with its H.", "abbreviations": {"HMe-amd": "N,N'-dimethylacetamidine, C4H10N2", "Me-amd": "N,N'-dimethylacetamidinate, C4H9N2"}, "about": "One reaction of two uncharged molecules in the gas. The first is a precursor for atomic layer or chemical vapour deposition, a fragment of one or the product of its earlier exchanges, and the other a co-reactant, etchant, by-product or radical that it may meet. Such reactions run where doses overlap, and are only analogues of those on a surface. The reaction was listed by rule, so the same pair may react faster in another way, and its molecules may never have been made. Each is taken as a monomer, though some, such as BH3 and many of Al's, dimerise. Formulas show which atoms are joined, and no multiple bonds.", "method": {"program": "PySCF 2.15.1, in Gaussian basis sets with density fitting. Elements beyond Kr have scalar-relativistic core potentials, and lighter ones no relativity.", "search": "The learned potential OrbMol-v2 searched each molecule's shapes, conformers and spins. It sought the path from random guesses with the bonds half made, and by drawing the free molecules together, and followed each saddle down on both sides. Isomers of one complex are taken to interconvert freely.", "structures": "The lowest few forms of each molecule and the lowest path's saddles were relaxed in ωB97X-D3(BJ), in def2-TZVP with def2-SVP on C and H. So were that path's intermediates, and the reactants' complex and the deepest one where the potential binds them by over 34 kJ/mol, in one whole spin. That functional also gave the harmonic vibrations (by finite differences), the dipoles, the Mayer bond orders and the Hirshfeld charges, whose free atoms are spherical, spin-restricted Hartree–Fock ones.", "energies": "Single points on those structures in def2-TZVPD, with no counterpoise correction. ωB97M-V is the main method, and each molecule has the spin that is lowest in it. Open shells are unrestricted, and so is a singlet saddle, pair's complex or molecule with a partly filled d shell, where ωB97X-D3(BJ) finds that lower. Those states were tested for stability only in that functional, from which the others start. The d⁰ molecules of Cr, Ru and Os were tested too, unless a doubt says otherwise, but are taken as open shells only where all four functionals prefer that by 8 kJ/mol or more, since exact exchange favours it. Other singlet molecules are restricted and untested. r²SCAN has no exact exchange, and usually puts barriers too low. Spin–orbit coupling is left out, but for the levels of free O, OH and halogen atoms, which are from separate first-order PBE0 runs in our DFT code.", "thermal_terms": "Ideal gases at 1 bar, of rigid rotors with unscaled harmonic vibrations, each in one conformer. The entropy of modes under about 100 cm⁻¹ is damped by Grimme's formula. All the methods share these terms.", "rates": "Transition-state theory from the free reactants over each saddle, with Eckart's tunnelling. That is in series with their meeting, as hard spheres 5 Å across, and with the products' parting, by detailed balance with such a meeting (or for a single product, with its falling apart at kT/h). They're forward rates, in the limit of high pressure, with any complex in a steady state. An error of 10 kJ/mol changes one eightfold at 300 °C. The shared entropies' error can be tenfold too, and isn't in the spread."}, "known_errors": ["Against measurements on small molecules, ωB97M-V missed three of our five marks. Its reaction enthalpies are off by 7 kJ/mol on average (8%) in 27 cases with no transition metal, which passed, and by 20 (24%) in 14 with one, which missed. Its 16 rates of abstraction are off threefold on average, which passed. Its 12 other rates are off twentyfold, and their changes between like cases by 106%, which missed. The worst are its only two of transition metals: Ti(NMe2)4 with NH3 is ten million times too slow, for no known reason, and Fe(CO)4 with H2, which changes spin, 20,000 times too fast. Its 20 activation energies are off by 7 kJ/mol (42%), which missed. In that order CCSD(T), which lacks that Ti case, is off by 6%, 16%, elevenfold, eightfold and 21%. Four more cases have no calculated rate. Nearly all the rates are of silanes and germanes, and none is of Mo, W, Ru, Rh or Ir, nor of an exchange between centres, a silylation, an addition to an oxo or a transfer of O.", "In 47 random cases with a rate, most of them small, a separate search from other random starts gave one over ten times higher in 1 (2%), by 300,000 times, and over ten times lower in 2.", "DFT refines only the potential's lowest saddle for a stage, unless that fails. "], "molecules": {"Ir(Me-amd)(CO)2": {"spin": "singlet", "reacting_bonds": ["Ir–N 2.08 Å, order 0.51; summed over that group's 2 donor atoms, 1.02"], "charges_e": ["Ir +0.06"], "dipole_D": 4.9, "symmetry_number": 1}, "N2H4": {"spin": "singlet", "reacting_bonds": ["H–N 1.02 Å, order 0.99"], "dipole_D": 2.04, "symmetry_number": 2}, "Ir(NH2NH)(CO)2": {"spin": "singlet", "reacting_bonds": ["Ir–N 2.03 Å, order 0.73; summed over that group's 2 donor atoms, 1.27"], "charges_e": ["Ir +0.01"], "dipole_D": 4.49, "symmetry_number": 1}, "HMe-amd": {"spin": "singlet", "reacting_bonds": ["H–N 1.00 Å, order 0.97"], "dipole_D": 2.53, "symmetry_number": 1}}, "reaction_enthalpy_at_298_K_kJ_mol": {"ωB97M-V": 56.9, "PW6B95-D3(BJ)": 55.4, "PBE0-D3(BJ)": 57.4, "r²SCAN-D4": 49.9, "range": "7.5 kJ/mol, 14% of their mean size", "signs": "agree"}, "of_which_zero_point_kJ_mol": 3.3, "reaction_entropy_at_298_K_J_mol_K": 13.9, "ωB97M-V_reaction_free_energy_at_1_bar_kJ_mol": {"100 °C": 50.6, "200 °C": 47.4, "300 °C": 43.8, "400 °C": 40.0}, "paths": [{"whole_spin": "singlet", "tries": 72, "path": "The lowest found. A lower one may exist.", "stages": [{"saddle_between": "the reactants' complex and the products' complex, by descents on the potential, whose saddle is like this one", "imaginary_mode_cm-1": "1082i", "enthalpy_over_the_free_reactants_at_298_K_kJ_mol": {"ωB97M-V": -17.5, "PW6B95-D3(BJ)": -9.5, "PBE0-D3(BJ)": -26.8, "r²SCAN-D4": -34.8, "range": "25.3 kJ/mol, 114% of their mean size", "signs": "agree"}, "of_which_zero_point_kJ_mol": -2.1, "entropy_at_298_K_J_mol_K": -185.3, "parting": ["Ir–N 2.11 Å, order 0.48", "H–N 1.29 Å, order 0.56"], "forming": ["Ir–N 2.09 Å, order 0.60; summed over that group's 2 donor atoms, 0.63", "H–N 1.27 Å, order 0.50"], "charge_on_the_first_reactants_atoms_e": -0.04, "structure_Å": "Ir 0.00 0.00 0.00; C -1.13 -0.94 2.68; H -1.79 -0.14 3.05; H -0.92 -1.63 3.52; H -1.69 -1.52 1.93; N 0.09 -0.42 2.06; C 1.09 -0.04 2.87; C 0.88 0.00 4.36; H 1.65 0.61 4.86; H 0.94 -1.02 4.78; H -0.11 0.41 4.62; N 2.25 0.28 2.34; C 3.40 0.69 3.12; H 4.25 0.82 2.44; H 3.24 1.66 3.63; H 3.70 -0.05 3.88; C -1.76 0.60 0.16; O -2.83 1.00 0.26; C -0.06 0.30 -1.83; O -0.08 0.46 -2.96; N 2.94 -0.08 -1.03; H 3.13 0.89 -0.82; H 2.49 -0.08 -1.95; N 2.01 -0.55 -0.04; H 2.15 -1.56 0.02; H 2.30 -0.08 1.13"}], "lowest_complexes_found": [{"what": "the products' complex", "enthalpy_over_the_free_reactants_at_298_K_kJ_mol": {"ωB97M-V": -26.0, "PW6B95-D3(BJ)": -18.2, "PBE0-D3(BJ)": -25.7, "r²SCAN-D4": -32.5, "range": "14.3 kJ/mol, 56% of their mean size", "signs": "agree"}, "entropy_at_298_K_J_mol_K": -176.9, "parting": ["Ir–N 2.12 Å, order 0.43", "H–N 1.93 Å, order 0.10"], "forming": ["Ir–N 2.05 Å, order 0.69; summed over that group's 2 donor atoms, 0.72", "H–N 1.03 Å, order 0.92"], "charge_on_the_first_reactants_atoms_e": 0.1}, {"what": "the reactants' complex", "enthalpy_over_the_free_reactants_at_298_K_kJ_mol": {"ωB97M-V": -25.5, "PW6B95-D3(BJ)": -24.1, "PBE0-D3(BJ)": -24.7, "r²SCAN-D4": -26.5, "range": "2.4 kJ/mol, 10% of their mean size", "signs": "agree"}, "entropy_at_298_K_J_mol_K": -149.1, "parting": ["Ir–N 2.08 Å, order 0.53; summed over that group's 2 donor atoms, 1.06", "H–N 1.02 Å, order 0.96"], "forming": ["Ir–N 3.64 Å, order 0.00", "H–N 2.77 Å, order 0.00"], "charge_on_the_first_reactants_atoms_e": -0.01}]}], "rates": {"°C": [100, 200, 300, 400], "log10_rate_constant_cm3_per_molecule_and_s": {"ωB97M-V": [-16.6, -14.8, -14.1, -14.0], "PW6B95-D3(BJ)": [-16.4, -15.0, -14.7, -14.7], "PBE0-D3(BJ)": [-16.7, -14.8, -13.7, -13.4], "r²SCAN-D4": [-15.7, -14.0, -13.0, -12.8], "range": [1.0, 1.0, 1.7, 1.9]}, "ωB97M-V_log10_chance_per_collision": [-7.3, -5.5, -4.8, -4.8], "ωB97M-V_limited_at_300_°C_by": "a saddle", "ωB97M-V_tunnelling_factor_at_the_highest_saddle": [1.0, 1.0, 1.0, 1.0]}, "doubts": ["Some of these results are doubtful; see the notes after them."], "notes_on_the_results": {"doubts": ["Its highest saddle lies below the free reactants in electronic energy, where transition-state theory overstates the rate. No barrier was sought on the way into the complex before it."]}, "run_times": ["search over shapes, conformers and spins, with the learned potential OrbMol-v2, 4 runs (6 to 20 atoms): 16 to 117 s each on 4 vCPUs (AMD EPYC).", "ωB97X-D3(BJ) relaxations and vibrations, and single points in four functionals, in PySCF (20 atoms): 1,633 s on 16 vCPUs (AMD EPYC).", "ωB97X-D3(BJ) relaxations and vibrations, and single points in four functionals, in PySCF (6 atoms): 35 s on 4 vCPUs (AMD EPYC).", "ωB97X-D3(BJ) relaxations and vibrations, and single points in four functionals, in PySCF, 2 runs (10 to 16 atoms): 518 to 642 s each on 8 vCPUs (Intel Xeon).", "search for a reaction's path, with the learned potential OrbMol-v2 (26 atoms): 1,101 s on 16 vCPUs (AMD EPYC).", "ωB97X-D3(BJ) saddle search and vibrations, and single points in four functionals, in PySCF (26 atoms): 3,047 s on 16 vCPUs (AMD EPYC).", "ωB97X-D3(BJ) relaxation of a complex, its vibrations, and single points in four functionals, in PySCF, 2 runs (26 atoms): 3,546 to 3,553 s each on 16 vCPUs (AMD EPYC)."]}